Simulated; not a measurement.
{"series": "Local modes of Si on a site of La paired with another defect, in hexagonal La₂O₃", "what_changes": "the partner, with the pair's charge", "about": "These values are gathered from the members' own records, and the series may have further members that aren't given here. A pair of members is compared in the methods that have both. The methods disagree on it if two put it in opposite orders, each by more than any stated margin, and it's otherwise too close to tell if one is within that margin. Signs are counted likewise. A percentage is null where the mean size is within the margin. Agreement between methods doesn't show that they're right.", "quantities": [{"quantity": "the harmonic wavenumber of the highest local vibrational mode of the defect's light atoms and their neighbours, in cm⁻¹", "methods_and_checks": ["Plane-wave PAW DFT in VASP, by finite displacements, in cells of 64 to 224 sites. Each method relaxes the defect itself, on one fixed lattice. A mode counts as local only outside the host's phonon bands, so a defect with none may still vibrate faster than one whose mode lies in a gap between them. Another method's value is for the mode that is highest in r²SCAN, though it may not be that method's own highest. It's r²SCAN's value times their ratio, which may be from a smaller cell or fewer k-points. A small v is a vacancy. For modes of heavier atoms, r²SCAN passed a check against 45 measured lines in semiconductors, with none in an oxide. It found no mode for one. Its harmonic values of the rest were 2.0% off on average and 9% at worst, and its changes between defects in one host were 8% off, with the right sign in 269 of the 270 that were over 3%. HSE06 was about 2% off, and PBEsol and RPBE 3 to 4% too low."], "members": [{"member": "Si_La–v_La(-2)", "note": "In r²SCAN it lies 58% above the host's phonon bands. The light atom with the largest share is Si (48%), which is nearest to O at 1.64 Å and O at 1.65 Å.", "r²SCAN": 874.0, "HSE06": 887.0, "PBEsol": 849.0, "RPBE": 849.0}, {"member": "Si_La–v_O(+1)", "note": "In r²SCAN it lies 26% above the host's phonon bands. The light atom with the largest share is Si (40%), which is nearest to O at 1.71 Å and O at 1.71 Å.", "r²SCAN": 696.0, "HSE06": 707.0, "PBEsol": 660.0, "RPBE": 656.0}, {"member": "Si_La–v_O(+2)", "note": "In r²SCAN it lies 55% above the host's phonon bands. The light atom with the largest share is Si (48%), which is nearest to O at 1.65 Å and O at 1.65 Å.", "r²SCAN": 856.0, "HSE06": 870.0, "PBEsol": 832.0, "RPBE": 826.0}, {"member": "Si_La–v_O(+3)", "note": "In r²SCAN it lies 53% above the host's phonon bands. The light atom with the largest share is Si (47%), which is nearest to O at 1.66 Å and O at 1.66 Å.", "r²SCAN": 845.0, "HSE06": 853.0, "PBEsol": 818.0, "RPBE": 821.0}, {"member": "N_O–Si_La(+2)", "note": "In r²SCAN it lies 55% above the host's phonon bands. The light atom with the largest share is Si (40%), which is nearest to O at 1.65 Å and O at 1.66 Å.", "r²SCAN": 857.0, "HSE06": 862.0, "PBEsol": 827.0, "RPBE": 832.0}, {"member": "F_O–Si_La(+2)", "note": "In r²SCAN it lies 56% above the host's phonon bands. The light atom with the largest share is Si (47%), which is nearest to O at 1.65 Å and O at 1.65 Å.", "r²SCAN": 864.0, "HSE06": 877.0, "RPBE": 838.0}, {"member": "F_O–Si_La(0)", "note": "In r²SCAN it lies 21% above the host's phonon bands. The light atom with the largest share is Si (28%), which is nearest to O at 1.73 Å and O at 1.73 Å.", "r²SCAN": 669.0, "HSE06": 682.0, "PBEsol": 630.0, "RPBE": 639.0}, {"member": "Si_La–Si_La(0)", "note": "In r²SCAN it lies 57% above the host's phonon bands. The light atom with the largest share is Si (47%), which is nearest to O at 1.64 Å and O at 1.65 Å.", "r²SCAN": 864.0, "PBEsol": 839.0, "RPBE": 836.0}, {"member": "Ge_La–Si_La(0)", "note": "In r²SCAN it lies 58% above the host's phonon bands. The light atom with the largest share is Si (47%), which is nearest to O at 1.64 Å and O at 1.66 Å.", "r²SCAN": 875.0, "PBEsol": 851.0, "RPBE": 872.0}, {"member": "Si_La–Sr_La(-2)", "note": "In r²SCAN it lies 28% above the host's phonon bands. The light atom with the largest share is Si (34%), which is nearest to O at 1.71 Å and O at 1.72 Å. Its form may be metastable in r²SCAN.", "r²SCAN": 704.0, "HSE06": 713.0, "PBEsol": 668.0, "RPBE": 675.0}, {"member": "Si_La–Sr_La(0)", "note": "In r²SCAN it lies 56% above the host's phonon bands. The light atom with the largest share is Si (47%), which is nearest to O at 1.65 Å and O at 1.65 Å.", "r²SCAN": 863.0, "HSE06": 876.0, "PBEsol": 838.0, "RPBE": 837.0}, {"member": "Si_La–Y_La(+1)", "note": "In r²SCAN it lies 59% above the host's phonon bands. The light atom with the largest share is Si (47%), which is nearest to O at 1.64 Å and O at 1.66 Å.", "r²SCAN": 875.0, "HSE06": 887.0, "PBEsol": 849.0, "RPBE": 848.0}, {"member": "Si_La–Zr_La(+2)", "note": "In r²SCAN it lies 61% above the host's phonon bands. The light atom with the largest share is Si (47%), which is nearest to O at 1.63 Å and O at 1.66 Å.", "r²SCAN": 886.0, "HSE06": 899.0, "PBEsol": 858.0, "RPBE": 857.0}, {"member": "Hf_La–Si_La(+2)", "note": "In r²SCAN it lies 60% above the host's phonon bands. The light atom with the largest share is Si (47%), which is nearest to O at 1.64 Å and O at 1.66 Å.", "r²SCAN": 883.0, "HSE06": 891.0, "PBEsol": 853.0, "RPBE": 854.0}], "agreement": {"margin": 10.0, "all methods": {"on_each_member's_sign": {"agree": 14, "disagree": 0}, "on_each_pair's_order": {"agree": 64, "disagree": 1, "too_close_to_tell": 26}}, "RPBE against r²SCAN": {"on_each_member's_sign": {"agree": 14, "disagree": 0}, "on_each_pair's_order": {"agree": 66, "disagree": 1, "too_close_to_tell": 24}, "mean_difference": -26.5, "mean_absolute_difference_as_percent_of_the_mean_size": 3.2, "mean_absolute_difference_in_changes_between_members_as_percent_of_their_mean_size": 9.6}, "PBEsol against r²SCAN": {"on_each_member's_sign": {"agree": 13, "disagree": 0}, "on_each_pair's_order": {"agree": 58, "disagree": 0, "too_close_to_tell": 20}, "mean_difference": -28.8, "mean_absolute_difference_as_percent_of_the_mean_size": 3.5, "mean_absolute_difference_in_changes_between_members_as_percent_of_their_mean_size": 7.2}, "HSE06 against r²SCAN": {"on_each_member's_sign": {"agree": 12, "disagree": 0}, "on_each_pair's_order": {"agree": 52, "disagree": 0, "too_close_to_tell": 14}, "mean_difference": 11.0, "mean_absolute_difference_as_percent_of_the_mean_size": 1.3, "mean_absolute_difference_in_changes_between_members_as_percent_of_their_mean_size": 3.8}}}]}